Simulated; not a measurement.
{"material": "amorphous Si₆₆La₂₂Al₁₂ oxynitride with 36% N", "family": "silicate, aluminate and oxynitride glasses", "design": {"Al": 12, "Mg": 0, "Sr": 0, "La": 22, "Y": 0, "Sc": 0, "Ta": 0, "Ti": 0, "nitrogen": 36}, "nominal_atomic_percent": {"Si": 25.87, "La": 8.62, "Al": 4.7, "O": 38.91, "N": 21.89}, "method": "One small cell of this glass, which a learned potential quenched from the melt. r²SCAN in the DFT code relaxed the atoms without spin, in a cell whose volume the potential had set, and HSE06 was run on the result. A gap lies between a cell's highest filled and lowest empty levels at Γ, so tail and defect states count. The formation energy is from the elements' crystals and O₂ and N₂ molecules, with no correction. The quench is many orders of magnitude faster than any real melt's, and the glass has no hydrogen or pores, so a deposited film may be denser or lighter. This composition may crystallise, unmix or lose nitrogen when it is really melted.", "check_against_measurements": "None of these values has been checked against measurements.", "atoms_in_the_cell": {"Al": 4, "La": 7, "N": 17, "O": 31, "Si": 20}, "shows_crystalline_order": false, "formation_energy_ev_per_atom": -2.413, "r2scan_gap_ev": 3.537, "hse06_gap_ev": 4.698, "relaxation": {"converged": true, "steps": 9, "energy_change_ev": -0.112, "largest_force_left_ev_per_angstrom": 0.023}, "structure_from_the_learned_potential": {"cubic_cell_side_angstrom": 10.17, "positions_angstrom": {"Al": [[7.089, 7.255, 0.941], [6.151, 2.941, 7.331], [6.167, 4.216, 2.199], [4.146, 5.158, 5.675]], "La": [[3.789, 4.422, 9.508], [8.54, 9.265, 8.943], [9.362, 2.97, 9.159], [4.07, 7.155, 2.187], [0.171, 6.127, 0.587], [1.575, 1.014, 7.012], [0.327, 9.186, 3.011]], "N": [[0.184, 7.11, 4.218], [2.262, 2.422, 0.279], [1.456, 6.384, 6.621], [7.558, 3.061, 2.491], [4.654, 0.889, 1.144], [2.706, 5.388, 4.477], [2.219, 2.985, 3.092], [3.671, 7.492, 9.713], [4.691, 9.133, 3.519], [5.712, 1.278, 6.461], [10.136, 3.764, 1.571], [7.359, 1.466, 0.109], [0.79, 7.936, 9.062], [2.524, 4.987, 1.575], [4.917, 6.936, 5.358], [0.523, 3.485, 6.867], [6.569, 7.12, 9.286]], "O": [[9.467, 3.03, 4.433], [6.644, 8.846, 6.514], [1.748, 7.987, 1.375], [1.018, 0.728, 4.552], [2.568, 8.003, 4.46], [8.712, 7.92, 0.973], [5.204, 1.671, 3.677], [2.362, 0.51, 2.417], [6.937, 0.238, 2.509], [5.453, 3.443, 0.781], [9.325, 7.641, 6.821], [9.755, 0.841, 8.341], [6.013, 4.506, 8.315], [5.164, 3.603, 5.742], [1.329, 4.877, 8.975], [7.987, 3.123, 6.894], [4.709, 4.499, 3.201], [2.445, 9.992, 9.951], [3.184, 4.541, 7.137], [9.308, 1.317, 2.29], [3.233, 1.711, 5.152], [7.013, 6.225, 6.864], [8.476, 5.25, 9.093], [4.059, 9.362, 6.28], [5.731, 8.459, 0.959], [8.994, 5.227, 5.601], [5.4, 9.52, 8.603], [1.302, 9.083, 6.682], [5.112, 2.239, 8.787], [7.702, 7.353, 4.711], [6.472, 5.918, 1.847]], "Si": [[7.071, 5.749, 8.415], [1.67, 6.652, 4.908], [4.097, 8.428, 4.922], [1.649, 3.434, 1.504], [3.07, 4.451, 3.138], [6.506, 7.339, 5.828], [9.255, 3.681, 5.941], [2.199, 8.352, 9.965], [9.121, 6.807, 5.338], [1.533, 4.803, 7.335], [5.676, 1.917, 0.112], [2.226, 1.484, 3.811], [5.306, 0.306, 2.717], [4.877, 2.031, 5.21], [5.214, 8.162, 9.553], [9.222, 2.994, 2.818], [5.457, 9.882, 6.983], [2.945, 0.975, 0.863], [0.754, 7.754, 7.375], [7.705, 1.472, 1.781]]}}, "structure_relaxed_by_dft": {"cubic_cell_side_angstrom": 10.17, "positions_angstrom": {"Al": [[7.055, 7.241, 0.903], [6.168, 2.924, 7.321], [6.164, 4.211, 2.198], [4.146, 5.148, 5.653]], "La": [[3.817, 4.433, 9.515], [8.547, 9.289, 8.971], [9.393, 3.005, 9.152], [4.066, 7.157, 2.18], [0.175, 6.148, 0.594], [1.622, 0.995, 7.071], [0.346, 9.225, 3.07]], "N": [[0.18, 7.109, 4.219], [2.293, 2.442, 0.293], [1.443, 6.395, 6.622], [7.567, 3.058, 2.462], [4.665, 0.887, 1.152], [2.696, 5.382, 4.477], [2.226, 2.997, 3.084], [3.626, 7.513, 9.749], [4.702, 9.148, 3.54], [5.718, 1.251, 6.462], [10.15, 3.779, 1.569], [7.353, 1.427, 0.102], [0.773, 7.956, 9.049], [2.546, 5.003, 1.565], [4.916, 6.927, 5.365], [0.509, 3.493, 6.884], [6.497, 7.083, 9.272]], "O": [[9.493, 3.031, 4.404], [6.604, 8.817, 6.525], [1.689, 8.026, 1.373], [1.031, 0.756, 4.557], [2.572, 7.995, 4.458], [8.673, 7.923, 0.91], [5.242, 1.683, 3.669], [2.365, 0.528, 2.428], [6.955, 0.226, 2.52], [5.455, 3.418, 0.789], [9.311, 7.622, 6.822], [9.834, 0.843, 8.433], [6.066, 4.456, 8.315], [5.171, 3.583, 5.748], [1.336, 4.891, 8.97], [8.001, 3.084, 6.857], [4.717, 4.508, 3.224], [2.44, 10.018, 9.961], [3.18, 4.536, 7.133], [9.314, 1.308, 2.266], [3.257, 1.703, 5.144], [7.033, 6.198, 6.853], [8.488, 5.309, 9.101], [4.027, 9.349, 6.297], [5.709, 8.448, 0.949], [9.005, 5.213, 5.582], [5.358, 9.521, 8.61], [1.237, 9.102, 6.648], [5.096, 2.221, 8.784], [7.7, 7.35, 4.714], [6.434, 5.921, 1.83]], "Si": [[7.071, 5.743, 8.411], [1.666, 6.644, 4.913], [4.095, 8.425, 4.93], [1.662, 3.461, 1.5], [3.083, 4.462, 3.134], [6.508, 7.317, 5.835], [9.264, 3.661, 5.919], [2.165, 8.385, 9.971], [9.113, 6.793, 5.336], [1.536, 4.808, 7.333], [5.683, 1.908, 0.101], [2.242, 1.509, 3.816], [5.325, 0.308, 2.717], [4.894, 2.014, 5.203], [5.177, 8.155, 9.551], [9.231, 2.996, 2.792], [5.427, 9.861, 6.995], [2.961, 0.992, 0.881], [0.729, 7.764, 7.363], [7.71, 1.463, 1.776]]}}, "run_times": ["a learned potential's quench at 7 K/ps in LAMMPS, 4 melts to a run, 4 runs (398 atoms): 3,497 to 3,609 s each on 4 vCPUs (Intel Xeon).", "a learned potential's quench of 6 small cells in LAMMPS (79 atoms): 204 s on 4 vCPUs (AMD EPYC).", "r²SCAN relaxation, 6 runs (79 to 82 atoms): 32 to 79 s each on 16 vCPUs (AMD EPYC, Intel Xeon).", "r²SCAN single point, 6 runs (79 to 82 atoms): 5 to 22 s each on 16 vCPUs (AMD EPYC, Intel Xeon).", "HSE06 single point, 6 runs (79 to 82 atoms): 11 to 44 s each on 16 vCPUs (AMD EPYC, Intel Xeon)."]}